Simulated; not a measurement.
{"material": "I4/mmm SrGa₄(112) on F-43m CdTe(110)", "family": "metals on semiconductors and insulators", "design": {"substrate": "CdTe", "film": "SrGa4", "fit": 1}, "method": "One abrupt interface between two stoichiometric slabs in vacuum, at 0 K, with the film strained to the substrate. Indices are on the axes of each space group's standard setting. Each crystal was relaxed beforehand in r²SCAN+rVV10 in VASP. The learned potential PET-MAD ranked its faces and endings, and with D3 chose the arrangement, and but for magnetic metals and some other magnets set the film's thinning and inner displacements and each slab's far face, which DFT holds as they are. r²SCAN+rVV10 in our DFT code (PAW, 480 eV, dipole correction) relaxed up to 6 Å on each side of the interface, and the same atoms of each slab alone, for up to three pairs of endings. The values are those of the pair with the highest work of separation less the cost of its two cuts, which is the potential's less what the bare slabs gain in DFT. Band edges are those of the unstrained bulk crystals in HSE06, plus any spin–orbit shift from r²SCAN in VASP, lined up by the atoms' potentials in each slab's middle, and followed to the interface along any field there.", "check_against_measurements": {"summary": "The barriers were compared with published measurements on 249 pairs, whatever face was measured and with a pair's two barriers related by its measured gap, and were 0.45 eV off for electrons and 0.53 for holes (root mean square), with the largest misses on wide gaps. Their differences between two substrates under one metal beat predicting none, though for electrons only narrowly without the gaps of over 5 eV, but those between two metals on one substrate didn't: they were 0.44 eV off against 0.38, though 70% of those measured at 0.2 eV or more had the right sign. The works were compared with those of 62 pairs, mostly from liquid drops on ceramics or glass and then raised by 28% (the median by which the solid metals' calculated surface energies exceed their liquids' measured surface tensions), and were 0.76 J/m² too high on average, most of all on nitrides, SiC and diamond, and their differences were worse than predicting none (1.04 against 0.54 J/m²). The dipole is unchecked. Where two metals' barriers were calculated to differ by 0.65 eV or more, the measured difference was typically a third of that, so a ranking of metals is the calculation's, and may not hold in real contacts. The 25 electron barriers that were calculated at 0.6 eV or less, with 1.5 eV or more for holes, were 0.5 eV too low on average. About a fifth of the library was added after this comparison: most of its magnets, ordered alloys and semimetals, every crystal of over 24 atoms, and those with Pr, Nd or a noble gas. Eleven electron barriers with those metals, seven of them Cr's, were then 0.77 eV off, or 0.43 without Cr on BN, which was 2.2 eV too low. Three more were stopped unfinished.", "properties": {"electron barrier": {"bar": "missed, with an error in a change of substrate of 0.63 eV, against a bar of 0.40 and 1.31 for predicting no change", "least_change_taken_as_resolved": "0.65 eV"}, "hole barrier": {"bar": "missed, with an error in a change of substrate of 0.80 eV, against a bar of 0.40 and 1.71 for predicting no change", "least_change_taken_as_resolved": "0.8 eV"}}, "failed": {"a barrier's change between two metals on one substrate": "an error of 0.44 eV, against a bar of 0.40 and 0.38 for predicting no change", "work of separation": "an error in a change of 1.04 J/m², against a bar of 0.45 and 0.54 for predicting no change"}}, "known_limit": "Against measurements of liquid metals on crystals with a gap, this method's works of separation did worse than predicting no change. They are those of ideal, clean faces, and can be many times the measured ones, above all on diamond, SiC and nitrides. Our DFT code often warns that a k-mesh, which is shifted off Γ, lacks the crystal's symmetry. For 107 bulk crystals with that warning, the HSE06 gaps were within 0.1 eV of VASP's. Its effect on the slabs is untested.", "warnings": ["Nothing tests how far the two crystals would react in time, or whether this interface could be grown. Other faces, endings or oxygen contents can give very different values."], "substrate": {"formula": "CdTe", "space_group": "F-43m", "lattice_lengths_A": [6.527, 6.527, 6.527], "face": "(110)", "cells_in_the_ending": 1, "outer_planes_before_relaxing": "CdTe, CdTe at 2.3 Å", "on_the_relaxed_bare_face": "each element's outermost atom lies at a depth of 0.0 Å for Te and 0.8 Å for Cd", "hse06_gap_eV": 1.29, "r2scan_rvv10_gap_without_spin_orbit_coupling_eV": 1.17, "spin_orbit_coupling_included": true, "bare_ionisation_energy_eV": 5.45, "bare_electron_affinity_eV": 4.16}, "film": {"formula": "SrGa4", "space_group": "I4/mmm", "lattice_lengths_A": [4.405, 4.405, 10.643], "face": "(112)", "cells_in_the_ending": 1, "outer_planes_before_relaxing": "Ga, SrGa₂ at 0.6 Å, Ga at 1.3 Å, Ga at 2.7 Å", "on_the_relaxed_bare_face": "each element's outermost atom lies at a depth of 0.0 Å for Ga and 0.4 Å for Sr", "note": "The lattice lengths are the unstrained crystal's, and the bare levels the strained film's.", "bare_work_function_eV": 3.84}, "fit": "3 cells of SrGa₄(112) on 4 of CdTe(110), with [1-10] along [001], in 120.5 Å² and 155 atoms; the film is strained by +4.8% and −0.2% in the plane and −1.0% along its normal", "values": {"electron_barrier_eV": 0.56, "hole_barrier_eV": 0.73, "work_of_separation_J_per_m2": 0.63, "shortest_distance_across_A": 2.59, "interface_dipole_eV": -0.88}, "standard_errors": {}, "definitions": {"electron_barrier_eV": "The substrate's conduction edge less the Fermi level.", "hole_barrier_eV": "The Fermi level less the substrate's valence edge.", "work_of_separation_J_per_m2": "The energy to part the interface into two relaxed slabs, with the film still strained.", "shortest_distance_across_A": "The shortest distance between an atom of the substrate and one of the film.", "interface_dipole_eV": "How far joining raises the film's levels against the substrate's, from where a common vacuum level puts them."}, "search": ["the learned potential PET-MAD, with D3's dispersion, relaxed 32 placings, and has a work of separation of 0.64 J/m² for this one", "CdTe ends, before relaxing and in one cell of its face, in CdTe, CdTe at 2.3 Å", "SrGa₄ ends, before relaxing and in one cell of its face, in Ga, SrGa₂ at 0.6 Å, Ga at 1.3 Å, Ga at 2.7 Å"], "other_endings": [], "bonding": "shortest distance across 2.59 Å (Ga–Cd, the film's atom first); contacts within 1.17 times their covalent radii and 0.7 Å of both atoms' shortest: Ga–Cd 4.1 per nm² at 2.59–2.94 Å, Ga–Te 0.8 per nm² at 2.84 Å, Sr–Te 3.3 per nm² at 3.11–3.48 Å", "structure": {"cell_A": [[0.0, 6.527, 0.0], [-18.461, 0.0, 0.0], [0.0, 0.0, 48.0]], "symbols": "Cd Te Cd Te Cd Te Cd Te Cd Te Cd Te Cd Te Cd Te Cd Te Cd Te Cd Te Cd Te Cd Te Cd Te Cd Te Cd Te Cd Te Cd Te Cd Te Cd Te Cd Te Cd Te Cd Te Cd Te Cd Te Cd Te Cd Te Cd Te Cd Te Cd Te Cd Te Cd Te Cd Te Cd Te Cd Te Cd Te Cd Te Cd Te Cd Te Cd Te Ga Sr Ga Ga Ga Ga Sr Ga Ga Ga Ga Sr Ga Ga Ga Ga Sr Ga Ga Ga Ga Sr Ga Ga Ga Ga Sr Ga Ga Ga Ga Sr Ga Ga Ga Ga Sr Ga Ga Ga Ga Sr Ga Ga Ga Ga Sr Ga Ga Ga Ga Sr Ga Ga Ga Ga Sr Ga Ga Ga Ga Sr Ga Ga Ga Ga Sr Ga Ga Ga Ga Sr Ga Ga Ga", "substrate_atoms": 80, "positions_from_the_learned_potential_A": [[-11.54, 3.73, 7.4], [-13.85, 5.04, 6.59], [-13.85, 6.46, 9.01], [-11.54, 1.58, 9.14], [-11.54, 3.26, 11.4], [-13.85, 4.9, 11.4], [-13.85, 6.53, 13.71], [-11.54, 1.63, 13.71], [-11.54, 3.26, 16.02], [-13.85, 4.9, 16.02], [-13.85, 0.0, 18.33], [-11.54, 1.63, 18.33], [-11.54, 3.26, 20.63], [-13.85, 4.9, 20.63], [-13.85, 0.0, 22.94], [-11.54, 1.63, 22.94], [-11.57, 3.25, 25.24], [-13.84, 4.92, 25.27], [-13.99, 6.38, 27.7], [-11.6, 1.5, 27.43], [-6.93, 3.73, 7.4], [-9.23, 5.04, 6.59], [-9.23, 6.46, 9.01], [-6.93, 1.58, 9.14], [-6.92, 3.26, 11.4], [-9.23, 4.9, 11.4], [-9.23, 6.53, 13.71], [-6.92, 1.63, 13.71], [-6.92, 3.26, 16.02], [-9.23, 4.9, 16.02], [-9.23, 0.0, 18.33], [-6.92, 1.63, 18.33], [-6.92, 3.26, 20.63], [-9.23, 4.9, 20.63], [-9.23, 0.0, 22.94], [-6.92, 1.63, 22.94], [-6.94, 3.04, 25.42], [-9.17, 4.76, 25.17], [-9.32, 6.25, 27.51], [-6.82, 1.52, 27.91], [-2.31, 3.73, 7.4], [-4.62, 5.04, 6.59], [-4.62, 6.46, 9.01], [-2.31, 1.58, 9.14], [-2.31, 3.26, 11.4], [-4.62, 4.9, 11.4], [-4.62, 6.53, 13.71], [-2.31, 1.63, 13.71], [-2.31, 3.26, 16.02], [-4.62, 4.9, 16.02], [-4.62, 0.0, 18.33], [-2.31, 1.63, 18.33], [-2.31, 3.26, 20.63], [-4.62, 4.9, 20.63], [-4.62, 0.0, 22.94], [-2.31, 1.63, 22.94], [-2.3, 3.37, 25.13], [-4.72, 4.83, 25.18], [-3.77, 5.91, 27.54], [-2.29, 1.91, 27.55], [-16.16, 3.73, 7.4], [-0.0, 5.04, 6.59], [-0.0, 6.46, 9.01], [-16.16, 1.58, 9.14], [-16.15, 3.26, 11.4], [0.0, 4.9, 11.4], [-18.46, 6.53, 13.71], [-16.15, 1.63, 13.71], [-16.15, 3.26, 16.02], [-18.46, 4.9, 16.02], [0.0, 0.0, 18.33], [-16.15, 1.63, 18.33], [-16.15, 3.26, 20.63], [0.0, 4.9, 20.63], [0.0, 0.0, 22.94], [-16.15, 1.63, 22.94], [-16.22, 3.43, 25.11], [-0.05, 5.05, 25.37], [-18.45, 0.15, 27.76], [-16.14, 1.72, 27.33], [-5.49, 4.83, 41.41], [-10.33, 1.57, 41.02], [-7.25, 0.13, 40.99], [-7.25, 3.01, 40.98], [-9.15, 4.83, 40.62], [-6.7, 1.56, 38.82], [-5.57, 4.83, 38.2], [-8.65, 3.26, 38.37], [-8.65, 6.39, 38.37], [-4.44, 1.56, 37.7], [-8.27, 4.83, 36.26], [-7.18, 1.56, 35.63], [-10.26, 6.46, 35.64], [-10.25, 3.19, 35.63], [-6.09, 4.83, 35.0], [-9.87, 1.57, 33.57], [-8.82, 4.81, 33.04], [-5.67, 3.24, 32.98], [-5.72, 6.42, 32.94], [-7.61, 1.66, 32.34], [-5.28, 4.77, 30.8], [-4.23, 1.6, 30.22], [-7.26, 6.41, 30.5], [-7.27, 3.25, 30.13], [-9.16, 4.87, 29.73], [-11.64, 4.83, 41.41], [-16.48, 1.57, 41.02], [-13.4, 0.13, 40.99], [-13.4, 3.01, 40.98], [-15.3, 4.83, 40.62], [-12.86, 1.56, 38.82], [-11.73, 4.83, 38.2], [-14.8, 3.26, 38.37], [-14.8, 6.39, 38.37], [-10.59, 1.56, 37.7], [-14.43, 4.83, 36.26], [-13.33, 1.56, 35.63], [-16.41, 6.46, 35.64], [-16.41, 3.19, 35.63], [-12.24, 4.83, 35.0], [-16.07, 1.49, 33.61], [-14.98, 4.79, 33.05], [-11.87, 3.23, 32.96], [-11.84, 6.42, 32.97], [-13.82, 1.54, 32.45], [-11.4, 4.79, 30.81], [-10.23, 1.61, 30.3], [-13.37, 6.4, 30.53], [-13.28, 3.06, 30.38], [-15.08, 4.68, 29.69], [-17.79, 4.83, 41.41], [-4.18, 1.57, 41.02], [-1.09, 0.13, 40.99], [-1.1, 3.01, 40.98], [-3.0, 4.83, 40.62], [-0.55, 1.56, 38.82], [-17.88, 4.83, 38.2], [-2.5, 3.26, 38.37], [-2.5, 6.39, 38.37], [-16.74, 1.56, 37.7], [-2.12, 4.83, 36.26], [-1.02, 1.56, 35.63], [-4.1, 6.46, 35.64], [-4.1, 3.19, 35.63], [-18.4, 4.83, 35.0], [-3.71, 1.52, 33.54], [-2.65, 4.81, 32.99], [-17.98, 3.23, 32.96], [-18.04, 6.32, 32.85], [-1.47, 1.6, 32.3], [-17.49, 4.62, 30.63], [-16.43, 1.47, 30.4], [-0.98, 6.39, 30.37], [-1.15, 3.17, 30.16], [-2.99, 4.93, 29.81]], "relaxed_positions_A": [[-11.54, 3.73, 7.4], [-13.85, 5.04, 6.59], [-13.85, 6.46, 9.01], [-11.54, 1.58, 9.14], [-11.54, 3.26, 11.4], [-13.85, 4.9, 11.4], [-13.85, 6.53, 13.71], [-11.54, 1.63, 13.71], [-11.54, 3.26, 16.02], [-13.85, 4.9, 16.02], [-13.85, 0.0, 18.33], [-11.54, 1.63, 18.33], [-11.54, 3.26, 20.63], [-13.85, 4.9, 20.63], [-13.85, 0.0, 22.94], [-11.54, 1.63, 22.94], [-11.58, 3.22, 25.27], [-13.84, 4.89, 25.25], [-14.01, 6.32, 27.7], [-11.64, 1.47, 27.46], [-6.93, 3.73, 7.4], [-9.23, 5.04, 6.59], [-9.23, 6.46, 9.01], [-6.93, 1.58, 9.14], [-6.92, 3.26, 11.4], [-9.23, 4.9, 11.4], [-9.23, 6.53, 13.71], [-6.92, 1.63, 13.71], [-6.92, 3.26, 16.02], [-9.23, 4.9, 16.02], [-9.23, 0.0, 18.33], [-6.92, 1.63, 18.33], [-6.92, 3.26, 20.63], [-9.23, 4.9, 20.63], [-9.23, 0.0, 22.94], [-6.92, 1.63, 22.94], [-6.94, 3.02, 25.45], [-9.18, 4.74, 25.14], [-9.36, 6.2, 27.5], [-6.85, 1.51, 27.91], [-2.31, 3.73, 7.4], [-4.62, 5.04, 6.59], [-4.62, 6.46, 9.01], [-2.31, 1.58, 9.14], [-2.31, 3.26, 11.4], [-4.62, 4.9, 11.4], [-4.62, 6.53, 13.71], [-2.31, 1.63, 13.71], [-2.31, 3.26, 16.02], [-4.62, 4.9, 16.02], [-4.62, 0.0, 18.33], [-2.31, 1.63, 18.33], [-2.31, 3.26, 20.63], [-4.62, 4.9, 20.63], [-4.62, 0.0, 22.94], [-2.31, 1.63, 22.94], [-2.31, 3.37, 25.13], [-4.73, 4.83, 25.17], [-3.69, 5.88, 27.5], [-2.28, 1.9, 27.54], [-16.16, 3.73, 7.4], [-0.0, 5.04, 6.59], [-0.0, 6.46, 9.01], [-16.16, 1.58, 9.14], [-16.15, 3.26, 11.4], [0.0, 4.9, 11.4], [-18.46, 6.53, 13.71], [-16.15, 1.63, 13.71], [-16.15, 3.26, 16.02], [-18.46, 4.9, 16.02], [0.0, 0.0, 18.33], [-16.15, 1.63, 18.33], [-16.15, 3.26, 20.63], [0.0, 4.9, 20.63], [0.0, 0.0, 22.94], [-16.15, 1.63, 22.94], [-16.22, 3.42, 25.11], [-0.05, 5.04, 25.37], [-18.44, 0.14, 27.76], [-16.11, 1.7, 27.31], [-5.49, 4.86, 41.43], [-10.33, 1.6, 41.04], [-7.25, 0.15, 41.01], [-7.25, 3.04, 41.0], [-9.15, 4.86, 40.63], [-6.7, 1.59, 38.83], [-5.58, 4.86, 38.22], [-8.65, 3.29, 38.39], [-8.65, 6.42, 38.39], [-4.44, 1.59, 37.72], [-8.27, 4.85, 36.28], [-7.18, 1.59, 35.65], [-10.26, 6.48, 35.65], [-10.25, 3.22, 35.65], [-6.09, 4.85, 35.02], [-9.84, 1.59, 33.58], [-8.79, 4.82, 33.06], [-5.66, 3.27, 32.99], [-5.7, 6.43, 32.92], [-7.59, 1.68, 32.35], [-5.25, 4.77, 30.83], [-4.24, 1.61, 30.2], [-7.26, 6.39, 30.54], [-7.25, 3.25, 30.11], [-9.13, 4.88, 29.73], [-11.64, 4.86, 41.43], [-16.48, 1.6, 41.04], [-13.4, 0.15, 41.01], [-13.4, 3.04, 41.0], [-15.31, 4.86, 40.63], [-12.86, 1.59, 38.83], [-11.73, 4.86, 38.22], [-14.81, 3.29, 38.39], [-14.8, 6.42, 38.39], [-10.59, 1.59, 37.72], [-14.43, 4.85, 36.28], [-13.33, 1.59, 35.65], [-16.41, 6.48, 35.65], [-16.41, 3.22, 35.65], [-12.24, 4.85, 35.02], [-16.05, 1.51, 33.6], [-15.01, 4.82, 33.08], [-11.85, 3.24, 32.98], [-11.8, 6.45, 32.97], [-13.79, 1.56, 32.37], [-11.32, 4.81, 30.87], [-10.23, 1.59, 30.32], [-13.39, 6.26, 30.57], [-13.29, 3.25, 30.41], [-15.19, 4.72, 29.64], [-17.79, 4.86, 41.43], [-4.18, 1.6, 41.04], [-1.1, 0.15, 41.01], [-1.1, 3.04, 41.0], [-3.0, 4.86, 40.63], [-0.55, 1.59, 38.83], [-17.88, 4.86, 38.22], [-2.5, 3.29, 38.39], [-2.5, 6.42, 38.39], [-16.74, 1.59, 37.72], [-2.12, 4.85, 36.28], [-1.03, 1.59, 35.65], [-4.11, 6.48, 35.65], [-4.1, 3.22, 35.65], [-18.4, 4.85, 35.02], [-3.7, 1.55, 33.53], [-2.65, 4.85, 33.0], [-17.97, 3.25, 32.96], [-18.03, 6.37, 32.85], [-1.46, 1.65, 32.28], [-17.52, 4.68, 30.67], [-16.46, 1.52, 30.4], [-1.01, 6.43, 30.35], [-1.15, 3.21, 30.13], [-3.0, 4.93, 29.81]], "largest_force_eV_per_A": 0.019}, "run_times": ["structure search with the learned potential PET-MAD and D3 (155 atoms): 164 s on 16 vCPUs (Intel Xeon).", "r²SCAN+rVV10 potentials and edges of a bulk crystal in our DFT code (2 atoms): 4 s on 16 vCPUs (AMD EPYC).", "HSE06 band edges of a bulk crystal in our DFT code (2 atoms): 9 s on 16 vCPUs (AMD EPYC).", "r²SCAN+rVV10 relaxation of a slab in our DFT code, 3 runs (75 to 155 atoms): 112 to 1,446 s each on 16 vCPUs (AMD EPYC).", "r²SCAN+rVV10 single point of a slab in our DFT code (155 atoms): 342 s on 60 vCPUs (AMD EPYC).", "r²SCAN+rVV10 single point of a slab in our DFT code, 2 runs (75 to 80 atoms): 79 to 174 s each on 16 vCPUs (AMD EPYC)."]}